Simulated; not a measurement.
{"formula": "RaBe2As2", "space_group": "I4/mmm", "property": "band gap", "method": {"name": "HSE06, without phonons or spin–orbit coupling, but for the values that name the coupling", "program": "dft", "known_error": "In our tests on 27 semiconductors to which it gave under 1 eV, HSE06 missed the measured gap by 0.2 eV on average."}, "notes": ["The change that spin–orbit coupling makes to the gap is from HSE06 made self-consistent with it.", "In our tests on 16 gaps under 4 eV, HSE06 with the coupling was 0.2 eV narrower than measured on average, and it can be 1 eV narrower in an ionic crystal.", "Coordinates of k are in the reciprocal axes of the conventional cell.", "The remaining notes are on the crystal's structure and ground state.", "Rough estimates, from structures that learned potentials relaxed, put some other structures of this formula higher, and DFT didn't calculate them.", "Nearly all the compounds of Ra from which the hull is built are copies of like elements' compounds, so a missing competing phase is likelier than usual."], "values": {"band_gap_eV": 0.86, "gap_type": "indirect", "valence_top_at": "Γ", "conduction_bottom_at": "zone-boundary point k = (0, 0, 1)", "least_direct_gap_eV": 1.03, "least_direct_gap_at": "Γ", "band_gap_with_spin_orbit_eV": 0.7, "least_direct_gap_with_spin_orbit_eV": 0.88}, "structure": {"cell": {"a": 3.916, "c": 13.485}, "sites": [["Ra", "2a", 0, 0, 0], ["Be", "4d", 0, 0.5, 0.25], ["As", "4e", 0, 0, 0.346]], "relaxed_in": "r²SCAN", "starting_structure": "a guess, made by putting other elements into another crystal's structure, with its cell estimated from like compounds, by learned potentials and a fit to DFT's volumes"}, "ground_state": {"method": "r²SCAN", "program": "dft", "energy_above_hull_meV_per_atom": 0, "band_gap_eV": 0.62, "band_gap_with_spin_orbit_eV": 0.47, "magnetic_order": "none"}, "run_times": {"this_property": ["HSE06 single point with band energies, 2 runs (5 atoms): 6 s (75 k-points, bands at 1 k-point) and 26 s (147 k-points, bands at 2 k-points) on 16 vCPUs (Intel Xeon).", "HSE06+SOC single point with band energies (5 atoms, 75 k-points, bands at 1 k-point): 3.3 min on 32 vCPUs (Intel Xeon).", "Together these used 1.9 vCPU-hours."]}}